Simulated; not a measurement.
{"material": "C2/c Y₂MoO₆(010) on P2₁/c TaON(100)", "family": "junctions of semiconductors and insulators", "design": {"substrate": "TaON", "film": "Y2MoO6", "fit": 1}, "method": "One abrupt interface between two stoichiometric slabs in vacuum, at 0 K, with the film strained to the substrate. Indices are on the axes of each space group's standard setting. Each crystal was relaxed beforehand in r²SCAN+rVV10 in VASP. The learned potential PET-MAD ranked its faces and endings, and with D3 chose the arrangement, and but for magnetic metals and some other magnets set the film's thinning and inner displacements and each slab's far face, which DFT holds as they are. r²SCAN+rVV10 in our DFT code (PAW, 480 eV, dipole correction) relaxed up to 6 Å on each side of the interface, and the same atoms of each slab alone, for up to three pairs of endings. The values are those of the pair with the highest work of separation less the cost of its two cuts, which is the potential's less what the bare slabs gain in DFT. Band edges are those of the unstrained bulk crystals in HSE06, plus any spin–orbit shift from r²SCAN in VASP, lined up by the atoms' potentials in each slab's middle, and followed to the interface along any field there.", "check_against_measurements": {"summary": "The valence offsets were compared with published measurements on 103 pairs, whatever face was measured, and the conduction offsets on 40, many of them derived from measured gaps. They were 0.91 and 0.93 eV off (root mean square). Half of the valence offsets were within 0.38 eV, but 19 missed by over 1 eV, and the worst by 3.9 eV. Sorted afterwards, those with a face that is said to be made neutral by a partly filled plane, or with a warning of a field, did no better than predicting no change, and those with a gap of over 6 eV were about 1.2 eV off. The work and the dipole are unchecked. About a fifth of the library was added after this comparison: most of its magnets, ordered alloys and semimetals, every crystal of over 24 atoms, and those with Pr, Nd or a noble gas.", "properties": {"valence offset": {"bar": "missed, with a mean error in a change of 0.92 eV, against a bar of 0.35 and 1.76 for predicting no change", "least_change_taken_as_resolved": "0.95 eV"}, "conduction offset": {"bar": "missed, with a mean error in a change of 0.70 eV, against a bar of 0.35 and 1.42 for predicting no change", "least_change_taken_as_resolved": "0.95 eV"}}}, "warnings": ["Only those faces of Y₂MoO₆ that have small cells were tried, so it may have one of lower energy.", "Nothing tests how far the two crystals would react in time, or whether this interface could be grown. Other faces, endings or oxygen contents can give very different values."], "caution": "Some of these results are doubtful; see the notes after them.", "substrate": {"formula": "TaON", "space_group": "P2_1/c", "lattice_lengths_A": [4.957, 5.031, 5.174], "face": "(100)", "cells_in_the_ending": 1, "outer_planes_before_relaxing": "O₂, Ta₂ at 1.1 Å, N₂ at 1.9 Å, N₂ at 2.4 Å", "on_the_relaxed_bare_face": "each element's outermost atom lies at a depth of 0.0 Å for O, 1.1 Å for Ta and 1.7 Å for N", "hse06_gap_eV": 3.08, "r2scan_rvv10_gap_without_spin_orbit_coupling_eV": 2.31, "spin_orbit_coupling_included": true, "bare_ionisation_energy_eV": 7.83, "bare_electron_affinity_eV": 4.75}, "film": {"formula": "Y2MoO6", "space_group": "C2/c", "lattice_lengths_A": [16.307, 10.98, 5.335], "face": "(010)", "cells_in_the_ending": 1, "outer_planes_before_relaxing": "O, O₃ at 0.5 Å, O₂ at 0.8 Å, Y₃ at 1.4 Å (the cut goes through a plane of O₄, and leaves it partly filled, with O)", "on_the_relaxed_bare_face": "each element's outermost atom lies at a depth of 0.0 Å for O, 0.9 Å for Y and 1.2 Å for Mo", "note": "The lattice lengths are the unstrained crystal's, and the bare levels the strained film's.", "hse06_gap_eV": 3.33, "r2scan_rvv10_gap_without_spin_orbit_coupling_eV": 2.3, "spin_orbit_coupling_included": true, "bare_ionisation_energy_eV": 7.85, "bare_electron_affinity_eV": 4.52}, "fit": "1 cell of Y₂MoO₆(010) on 3 of TaON(100), with [001] along [001], in 78.1 Å² and 288 atoms; the film is strained by −2.0% and −3.5% in the plane and +2.2% along its normal", "values": {"valence_offset_eV": -0.66, "conduction_offset_eV": -0.4, "work_of_separation_J_per_m2": 2.49, "shortest_distance_across_A": 1.9, "interface_dipole_eV": -0.64, "alignment": "staggered (type II), with the lower conduction edge in Y₂MoO₆ and the higher valence edge in TaON"}, "standard_errors": {"work_of_separation_J_per_m2": 0.09, "valence_offset_eV": 0.19, "conduction_offset_eV": 0.19, "interface_dipole_eV": 0.19, "shortest_distance_across_A": 0.01}, "definitions": {"valence_offset_eV": "The film's valence edge less the substrate's.", "conduction_offset_eV": "The film's conduction edge less the substrate's.", "work_of_separation_J_per_m2": "The energy to part the interface into two relaxed slabs, with the film still strained.", "shortest_distance_across_A": "The shortest distance between an atom of the substrate and one of the film.", "interface_dipole_eV": "How far joining raises the film's levels against the substrate's, from where a common vacuum level puts them.", "standard_errors": "Rough allowances for tied endings, a field in a slab, charge in r²SCAN's bands or a semimetal's gap on the k-mesh. They aren't statistical, and leave out the method's own error."}, "search": ["the learned potential PET-MAD, with D3's dispersion, relaxed 30 placings of 2 pairs of endings, and has a work of separation of 2.45 J/m² for this one", "TaON ends, before relaxing and in one cell of its face, in O₂, Ta₂ at 1.1 Å, N₂ at 1.9 Å, N₂ at 2.4 Å", "Y₂MoO₆ ends, before relaxing and in one cell of its face, in O, O₃ at 0.5 Å, O₂ at 0.8 Å, Y₃ at 1.4 Å (the cut goes through a plane of O₄, and leaves it partly filled, with O)"], "other_endings": ["in the same DFT with Y₂MoO₆ ending in O₄, O₂ at 0.4 Å, Y₃ at 1.0 Å, YMo₂ at 1.3 Å, which ranks 0.06 J/m² behind: valence offset −1.04 eV, conduction offset −0.79 eV, dipole −1.02 eV and work of separation 2.31 J/m², with a bare ionisation energy of 7.85 eV for Y₂MoO₆ and O–Ta nearest across (its joined cell's furthest atom, of O, moved 1.37 Å; less sure, for a rearranged joined cell)", "another pair of endings ties with the first, in this ranking or in the potential's alone, so its values could have come first"], "bonding": "shortest distance across 1.90 Å (O–Ta, the film's atom first); contacts within 1.17 times their covalent radii and 0.7 Å of both atoms' shortest: O–Ta 7.7 per nm² at 1.90–2.30 Å, Mo–O 2.6 per nm² at 1.97–2.04 Å, Y–O 7.7 per nm² at 2.14–2.48 Å", "structure": {"cell_A": [[0.0, 5.174, 0.0], [-15.094, 0.0, 0.0], [0.0, 0.0, 56.0]], "symbols": "O O Ta Ta N N N N Ta Ta O O O O Ta Ta N N N N Ta Ta O O O O Ta Ta N N N N Ta Ta O O O O Ta Ta N N N N Ta Ta O O O O Ta Ta N N N N Ta Ta O O O O Ta Ta N N N N Ta Ta O O O O Ta Ta N N N N Ta Ta O O O O Ta Ta N N N N Ta Ta O O O O Ta Ta N N N N Ta Ta O O O O Ta Ta N N N N Ta Ta O O O O Ta Ta N N N N Ta Ta O O O O Ta Ta N N N N Ta Ta O O O O O O O O Y Y Y Y Mo Mo O O O O O O O O O O O O Mo Mo Y Y Y Y O O O O O O O O O O O O Y Y Y Y Mo Mo O O O O O O O O O O O O Mo Mo Y Y Y Y O O O O O O O O O O O O Y Y Y Y Mo Mo O O O O O O O O O O O O Mo Mo Y Y Y Y O O O O O O O O O O O O Y Y Y Y Mo Mo O O O O O O O O O O O O Mo Mo Y Y Y Y O O O O O O", "substrate_atoms": 144, "positions_from_the_learned_potential_A": [[-8.89, 0.21, 7.3], [-8.71, 2.8, 7.3], [-9.71, 3.99, 8.45], [-7.91, 1.4, 8.44], [-6.3, 0.17, 9.03], [-6.28, 2.76, 9.04], [-8.77, 0.06, 9.79], [-8.84, 2.64, 9.79], [-5.31, 1.4, 10.4], [-7.27, 3.99, 10.4], [-5.91, 4.88, 11.53], [-6.67, 2.29, 11.53], [-9.21, 1.37, 12.18], [-8.4, 3.96, 12.18], [-9.84, 4.83, 13.28], [-7.77, 2.24, 13.28], [-6.32, 1.0, 14.02], [-6.26, 3.58, 14.02], [-8.77, 0.89, 14.58], [-8.84, 3.47, 14.58], [-5.26, 2.23, 15.31], [-7.32, 4.81, 15.31], [-5.9, 0.5, 16.43], [-6.68, 3.08, 16.43], [-9.2, 2.21, 17.05], [-8.41, 4.8, 17.05], [-9.84, 0.48, 18.17], [-7.77, 3.06, 18.17], [-6.32, 1.82, 18.9], [-6.26, 4.41, 18.9], [-8.77, 1.71, 19.46], [-8.84, 4.3, 19.46], [-5.26, 3.05, 20.19], [-7.32, 0.46, 20.19], [-5.91, 1.35, 21.32], [-6.67, 3.94, 21.32], [-9.18, 3.03, 21.93], [-8.42, 0.43, 21.94], [-9.82, 1.33, 23.04], [-7.75, 3.92, 23.08], [-6.29, 2.67, 23.84], [-6.3, 0.11, 23.8], [-8.8, 2.57, 24.34], [-8.8, 5.16, 24.39], [-5.23, 3.96, 25.14], [-7.32, 1.38, 25.07], [-6.61, 2.82, 26.38], [-6.21, 0.26, 26.32], [-3.86, 0.21, 7.3], [-3.68, 2.8, 7.3], [-4.67, 3.99, 8.45], [-2.87, 1.4, 8.44], [-1.26, 0.17, 9.03], [-1.25, 2.76, 9.04], [-3.74, 0.06, 9.79], [-3.81, 2.64, 9.79], [-0.28, 1.4, 10.4], [-2.24, 3.99, 10.4], [-0.88, 4.88, 11.53], [-1.64, 2.29, 11.53], [-4.17, 1.37, 12.18], [-3.37, 3.96, 12.18], [-4.81, 4.83, 13.28], [-2.74, 2.24, 13.28], [-1.29, 1.0, 14.02], [-1.23, 3.58, 14.02], [-3.74, 0.89, 14.58], [-3.81, 3.47, 14.58], [-0.22, 2.23, 15.31], [-2.29, 4.81, 15.31], [-0.86, 0.5, 16.43], [-1.65, 3.08, 16.43], [-4.17, 2.21, 17.05], [-3.38, 4.8, 17.05], [-4.81, 0.48, 18.17], [-2.74, 3.06, 18.17], [-1.29, 1.82, 18.9], [-1.23, 4.41, 18.9], [-3.74, 1.71, 19.46], [-3.81, 4.3, 19.46], [-0.22, 3.05, 20.19], [-2.29, 0.46, 20.19], [-0.86, 1.32, 21.3], [-1.65, 3.9, 21.31], [-4.15, 3.02, 21.94], [-3.38, 0.43, 21.92], [-4.79, 1.32, 23.06], [-2.73, 3.88, 23.08], [-1.29, 2.61, 23.82], [-1.21, 0.03, 23.76], [-3.77, 2.53, 24.38], [-3.79, 5.13, 24.31], [-0.19, 3.8, 25.08], [-2.3, 1.24, 25.15], [-0.88, 2.16, 26.28], [-1.49, 4.73, 26.13], [-13.93, 0.21, 7.3], [-13.75, 2.8, 7.3], [-14.74, 3.99, 8.45], [-12.94, 1.4, 8.44], [-11.33, 0.17, 9.03], [-11.31, 2.76, 9.04], [-13.8, 0.06, 9.79], [-13.87, 2.64, 9.79], [-10.34, 1.4, 10.4], [-12.3, 3.99, 10.4], [-10.94, 4.88, 11.53], [-11.7, 2.29, 11.53], [-14.24, 1.37, 12.18], [-13.43, 3.96, 12.18], [-14.87, 4.83, 13.28], [-12.8, 2.24, 13.28], [-11.35, 1.0, 14.02], [-11.29, 3.58, 14.02], [-13.8, 0.89, 14.58], [-13.87, 3.47, 14.58], [-10.29, 2.23, 15.31], [-12.35, 4.81, 15.31], [-10.93, 0.5, 16.43], [-11.71, 3.08, 16.43], [-14.23, 2.21, 17.05], [-13.44, 4.8, 17.05], [-14.87, 0.48, 18.17], [-12.8, 3.06, 18.17], [-11.35, 1.82, 18.9], [-11.29, 4.41, 18.9], [-13.8, 1.71, 19.46], [-13.87, 4.3, 19.46], [-10.29, 3.05, 20.19], [-12.35, 0.46, 20.19], [-10.93, 1.35, 21.31], [-11.71, 3.91, 21.31], [-14.22, 3.0, 21.93], [-13.45, 0.41, 21.92], [-14.89, 1.25, 23.05], [-12.81, 3.85, 23.04], [-11.34, 2.65, 23.83], [-11.27, 0.08, 23.71], [-13.8, 2.45, 24.31], [-13.83, 5.05, 24.33], [-10.27, 3.92, 25.09], [-12.34, 1.24, 25.02], [-11.23, 2.31, 26.37], [-11.61, 4.89, 26.11], [-3.1, 4.91, 48.7], [-6.05, 1.05, 48.61], [-11.01, 0.2, 48.52], [-13.5, 3.25, 48.54], [-8.93, 3.51, 48.37], [-0.22, 0.19, 48.43], [-4.91, 4.75, 47.7], [-7.46, 1.98, 47.47], [-2.11, 1.25, 47.75], [-12.38, 1.66, 47.29], [-10.03, 4.48, 47.36], [-14.56, 4.11, 47.42], [-8.73, 0.36, 46.62], [-0.86, 3.08, 46.94], [-10.88, 3.09, 46.54], [-13.77, 0.23, 46.35], [-6.03, 3.27, 46.38], [-3.72, 0.75, 46.25], [-11.15, 0.44, 45.91], [-13.55, 2.94, 45.91], [-6.42, 0.6, 45.72], [-3.32, 3.33, 45.78], [-8.39, 3.05, 45.56], [-1.3, 0.55, 45.73], [-7.26, 4.34, 44.95], [-2.57, 4.67, 44.92], [-4.9, 1.95, 44.8], [-9.89, 1.65, 44.57], [-15.02, 2.03, 44.59], [-12.48, 4.44, 44.52], [-8.46, 5.1, 43.87], [-1.35, 3.82, 43.91], [-6.12, 3.68, 43.76], [-3.72, 0.14, 43.71], [-11.07, 3.09, 43.52], [-13.86, 0.64, 43.49], [-13.86, 3.23, 43.08], [-11.08, 0.51, 43.08], [-3.71, 2.68, 42.91], [-6.13, 1.07, 42.9], [-1.37, 1.24, 42.74], [-8.47, 2.49, 42.74], [-12.47, 1.87, 42.09], [-15.03, 4.66, 41.99], [-9.91, 4.25, 41.99], [-4.92, 4.46, 41.8], [-2.59, 2.03, 41.69], [-7.26, 1.71, 41.68], [-1.4, 3.19, 40.96], [-8.44, 0.54, 40.96], [-3.34, 0.64, 40.83], [-6.51, 3.11, 40.83], [-13.58, 0.56, 40.64], [-11.36, 3.18, 40.64], [-3.81, 3.19, 40.34], [-6.03, 0.56, 40.34], [-14.05, 3.11, 40.15], [-10.89, 0.64, 40.15], [-0.89, 0.54, 40.02], [-8.95, 3.19, 40.02], [-14.8, 1.71, 39.3], [-10.14, 2.03, 39.29], [-12.47, 4.46, 39.18], [-2.36, 4.26, 38.99], [-7.48, 4.66, 38.99], [-4.92, 1.87, 38.89], [-0.93, 2.49, 38.24], [-8.92, 1.24, 38.24], [-13.67, 1.07, 38.08], [-11.26, 2.68, 38.07], [-3.53, 0.51, 37.9], [-6.31, 3.23, 37.9], [-6.31, 0.64, 37.47], [-3.53, 3.1, 37.47], [-11.26, 0.09, 37.3], [-13.68, 3.66, 37.29], [-8.92, 3.83, 37.13], [-0.93, 5.08, 37.13], [-4.92, 4.46, 36.48], [-7.48, 2.07, 36.38], [-2.36, 1.67, 36.38], [-12.47, 1.87, 36.19], [-10.14, 4.62, 36.08], [-14.8, 4.3, 36.07], [-8.95, 0.6, 35.35], [-0.9, 3.13, 35.35], [-10.89, 3.22, 35.22], [-14.06, 0.53, 35.22], [-6.04, 3.15, 35.03], [-3.81, 0.6, 35.03], [-11.36, 0.6, 34.73], [-13.58, 3.15, 34.73], [-6.51, 0.52, 34.54], [-3.34, 3.22, 34.54], [-8.44, 3.13, 34.41], [-1.4, 0.6, 34.41], [-7.26, 4.3, 33.69], [-2.59, 4.62, 33.68], [-4.92, 1.87, 33.57], [-9.91, 1.67, 33.38], [-15.02, 2.07, 33.38], [-12.47, 4.46, 33.28], [-8.47, 5.08, 32.63], [-1.37, 3.83, 32.63], [-6.13, 3.66, 32.47], [-3.72, 0.09, 32.46], [-11.1, 3.07, 32.27], [-13.82, 0.67, 32.28], [-13.85, 3.26, 31.89], [-11.08, 0.5, 31.76], [-3.67, 2.7, 31.72], [-6.12, 1.09, 31.63], [-1.3, 1.3, 31.41], [-8.45, 2.45, 31.56], [-12.5, 1.89, 30.83], [-15.0, 4.68, 30.79], [-9.92, 4.16, 30.78], [-4.96, 4.46, 30.65], [-2.57, 2.13, 30.45], [-7.32, 1.66, 30.43], [-1.49, 3.44, 29.73], [-8.36, 0.29, 29.84], [-3.39, 0.68, 29.68], [-6.42, 3.03, 29.56], [-13.63, 0.56, 29.38], [-11.25, 3.14, 29.23], [-3.84, 3.16, 29.21], [-6.06, 0.49, 29.1], [-14.04, 3.02, 29.18], [-10.76, 0.67, 28.62], [-0.97, 1.02, 28.6], [-8.76, 2.76, 29.04], [-14.7, 1.94, 27.88], [-9.95, 2.04, 27.85], [-12.56, 4.44, 28.04], [-2.58, 4.55, 27.98], [-7.53, 4.41, 27.9], [-5.03, 1.91, 27.79], [-14.26, 3.61, 26.84], [-8.67, 1.15, 26.9], [-13.54, 1.08, 26.83], [-9.38, 3.76, 26.85], [-4.27, 3.79, 26.75], [-3.28, 1.19, 26.82]], "relaxed_positions_A": [[-8.89, 0.21, 7.3], [-8.71, 2.8, 7.3], [-9.71, 3.99, 8.45], [-7.91, 1.4, 8.44], [-6.3, 0.17, 9.03], [-6.28, 2.76, 9.04], [-8.77, 0.06, 9.79], [-8.84, 2.64, 9.79], [-5.31, 1.4, 10.4], [-7.27, 3.99, 10.4], [-5.91, 4.88, 11.53], [-6.67, 2.29, 11.53], [-9.21, 1.37, 12.18], [-8.4, 3.96, 12.18], [-9.84, 4.83, 13.28], [-7.77, 2.24, 13.28], [-6.32, 1.0, 14.02], [-6.26, 3.58, 14.02], [-8.77, 0.89, 14.58], [-8.84, 3.47, 14.58], [-5.26, 2.23, 15.31], [-7.32, 4.81, 15.31], [-5.9, 0.5, 16.43], [-6.68, 3.08, 16.43], [-9.2, 2.21, 17.05], [-8.41, 4.8, 17.05], [-9.84, 0.48, 18.17], [-7.77, 3.06, 18.17], [-6.32, 1.82, 18.9], [-6.26, 4.41, 18.9], [-8.77, 1.71, 19.46], [-8.84, 4.3, 19.46], [-5.26, 3.05, 20.19], [-7.32, 0.46, 20.19], [-5.91, 1.33, 21.32], [-6.68, 3.92, 21.33], [-9.19, 3.04, 21.94], [-8.42, 0.45, 21.94], [-9.82, 1.32, 23.05], [-7.75, 3.91, 23.08], [-6.3, 2.66, 23.83], [-6.29, 0.1, 23.79], [-8.81, 2.58, 24.36], [-8.8, 5.17, 24.4], [-5.22, 3.95, 25.12], [-7.32, 1.37, 25.07], [-6.63, 2.84, 26.36], [-6.21, 0.28, 26.32], [-3.86, 0.21, 7.3], [-3.68, 2.8, 7.3], [-4.67, 3.99, 8.45], [-2.87, 1.4, 8.44], [-1.26, 0.17, 9.03], [-1.25, 2.76, 9.04], [-3.74, 0.06, 9.79], [-3.81, 2.64, 9.79], [-0.28, 1.4, 10.4], [-2.24, 3.99, 10.4], [-0.88, 4.88, 11.53], [-1.64, 2.29, 11.53], [-4.17, 1.37, 12.18], [-3.37, 3.96, 12.18], [-4.81, 4.83, 13.28], [-2.74, 2.24, 13.28], [-1.29, 1.0, 14.02], [-1.23, 3.58, 14.02], [-3.74, 0.89, 14.58], [-3.81, 3.47, 14.58], [-0.22, 2.23, 15.31], [-2.29, 4.81, 15.31], [-0.86, 0.5, 16.43], [-1.65, 3.08, 16.43], [-4.17, 2.21, 17.05], [-3.38, 4.8, 17.05], [-4.81, 0.48, 18.17], [-2.74, 3.06, 18.17], [-1.29, 1.82, 18.9], [-1.23, 4.41, 18.9], [-3.74, 1.71, 19.46], [-3.81, 4.3, 19.46], [-0.22, 3.05, 20.19], [-2.29, 0.46, 20.19], [-0.86, 1.31, 21.31], [-1.65, 3.89, 21.32], [-4.16, 3.03, 21.94], [-3.38, 0.44, 21.93], [-4.79, 1.32, 23.06], [-2.72, 3.88, 23.08], [-1.3, 2.6, 23.82], [-1.21, 0.01, 23.75], [-3.78, 2.54, 24.39], [-3.79, 5.14, 24.33], [-0.2, 3.8, 25.07], [-2.3, 1.24, 25.15], [-0.85, 2.12, 26.27], [-1.53, 4.69, 26.12], [-13.93, 0.21, 7.3], [-13.75, 2.8, 7.3], [-14.74, 3.99, 8.45], [-12.94, 1.4, 8.44], [-11.33, 0.17, 9.03], [-11.31, 2.76, 9.04], [-13.8, 0.06, 9.79], [-13.87, 2.64, 9.79], [-10.34, 1.4, 10.4], [-12.3, 3.99, 10.4], [-10.94, 4.88, 11.53], [-11.7, 2.29, 11.53], [-14.24, 1.37, 12.18], [-13.43, 3.96, 12.18], [-14.87, 4.83, 13.28], [-12.8, 2.24, 13.28], [-11.35, 1.0, 14.02], [-11.29, 3.58, 14.02], [-13.8, 0.89, 14.58], [-13.87, 3.47, 14.58], [-10.29, 2.23, 15.31], [-12.35, 4.81, 15.31], [-10.93, 0.5, 16.43], [-11.71, 3.08, 16.43], [-14.23, 2.21, 17.05], [-13.44, 4.8, 17.05], [-14.87, 0.48, 18.17], [-12.8, 3.06, 18.17], [-11.35, 1.82, 18.9], [-11.29, 4.41, 18.9], [-13.8, 1.71, 19.46], [-13.87, 4.3, 19.46], [-10.29, 3.05, 20.19], [-12.35, 0.46, 20.19], [-10.93, 1.34, 21.32], [-11.71, 3.9, 21.31], [-14.23, 3.02, 21.94], [-13.45, 0.42, 21.93], [-14.89, 1.26, 23.06], [-12.8, 3.85, 23.04], [-11.34, 2.64, 23.83], [-11.27, 0.06, 23.7], [-13.8, 2.46, 24.33], [-13.84, 5.06, 24.35], [-10.27, 3.91, 25.07], [-12.35, 1.23, 25.02], [-11.23, 2.29, 26.38], [-11.61, 4.87, 26.11], [-3.09, 4.91, 48.69], [-6.05, 1.06, 48.6], [-11.01, 0.2, 48.51], [-13.5, 3.25, 48.53], [-8.93, 3.51, 48.36], [-0.22, 0.19, 48.42], [-4.91, 4.75, 47.69], [-7.45, 1.99, 47.46], [-2.11, 1.25, 47.74], [-12.38, 1.66, 47.29], [-10.03, 4.49, 47.36], [-14.56, 4.11, 47.41], [-8.73, 0.37, 46.61], [-0.85, 3.08, 46.93], [-10.88, 3.1, 46.54], [-13.77, 0.24, 46.34], [-6.03, 3.27, 46.37], [-3.72, 0.76, 46.24], [-11.15, 0.45, 45.9], [-13.55, 2.94, 45.9], [-6.42, 0.61, 45.72], [-3.32, 3.34, 45.78], [-8.39, 3.06, 45.55], [-1.3, 0.55, 45.72], [-7.25, 4.35, 44.95], [-2.57, 4.68, 44.91], [-4.89, 1.96, 44.8], [-9.89, 1.66, 44.56], [-15.02, 2.03, 44.58], [-12.48, 4.44, 44.51], [-8.45, 5.11, 43.86], [-1.35, 3.83, 43.9], [-6.11, 3.68, 43.75], [-3.72, 0.14, 43.7], [-11.07, 3.1, 43.51], [-13.85, 0.64, 43.49], [-13.85, 3.23, 43.08], [-11.08, 0.52, 43.08], [-3.71, 2.68, 42.9], [-6.13, 1.08, 42.9], [-1.37, 1.25, 42.73], [-8.47, 2.5, 42.74], [-12.46, 1.88, 42.09], [-15.02, 4.66, 41.99], [-9.91, 4.26, 41.98], [-4.92, 4.46, 41.79], [-2.59, 2.03, 41.68], [-7.25, 1.72, 41.67], [-1.4, 3.2, 40.95], [-8.44, 0.55, 40.95], [-3.34, 0.64, 40.82], [-6.51, 3.12, 40.82], [-13.58, 0.56, 40.63], [-11.35, 3.19, 40.63], [-3.81, 3.19, 40.34], [-6.03, 0.57, 40.33], [-14.05, 3.11, 40.14], [-10.89, 0.64, 40.14], [-0.89, 0.55, 40.02], [-8.94, 3.2, 40.02], [-14.8, 1.72, 39.29], [-10.13, 2.03, 39.29], [-12.47, 4.46, 39.17], [-2.36, 4.26, 38.98], [-7.47, 4.66, 38.98], [-4.92, 1.88, 38.88], [-0.92, 2.5, 38.23], [-8.91, 1.25, 38.23], [-13.67, 1.07, 38.07], [-11.26, 2.68, 38.06], [-3.53, 0.52, 37.89], [-6.31, 3.23, 37.89], [-6.31, 0.65, 37.47], [-3.53, 3.11, 37.47], [-11.26, 0.1, 37.29], [-13.67, 3.66, 37.29], [-8.92, 3.83, 37.12], [-0.92, 5.09, 37.13], [-4.92, 4.46, 36.48], [-7.48, 2.08, 36.38], [-2.36, 1.67, 36.37], [-12.47, 1.88, 36.18], [-10.13, 4.62, 36.07], [-14.8, 4.31, 36.06], [-8.94, 0.61, 35.34], [-0.89, 3.14, 35.34], [-10.88, 3.23, 35.21], [-14.05, 0.53, 35.21], [-6.03, 3.15, 35.02], [-3.81, 0.6, 35.02], [-11.36, 0.6, 34.73], [-13.58, 3.15, 34.72], [-6.5, 0.53, 34.53], [-3.34, 3.23, 34.53], [-8.44, 3.13, 34.41], [-1.4, 0.61, 34.41], [-7.25, 4.3, 33.68], [-2.59, 4.62, 33.68], [-4.92, 1.88, 33.56], [-9.91, 1.67, 33.37], [-15.02, 2.07, 33.37], [-12.46, 4.46, 33.27], [-8.47, 5.09, 32.62], [-1.37, 3.83, 32.62], [-6.12, 3.66, 32.46], [-3.71, 0.1, 32.45], [-11.1, 3.08, 32.27], [-13.82, 0.68, 32.27], [-13.84, 3.27, 31.9], [-11.07, 0.5, 31.76], [-3.66, 2.7, 31.72], [-6.12, 1.1, 31.64], [-1.3, 1.31, 31.42], [-8.45, 2.45, 31.57], [-12.51, 1.91, 30.81], [-14.99, 4.69, 30.76], [-9.92, 4.16, 30.76], [-4.96, 4.46, 30.63], [-2.57, 2.14, 30.44], [-7.31, 1.66, 30.42], [-1.51, 3.48, 29.77], [-8.36, 0.29, 29.85], [-3.4, 0.68, 29.69], [-6.42, 3.02, 29.54], [-13.64, 0.59, 29.35], [-11.25, 3.15, 29.24], [-3.84, 3.14, 29.21], [-6.07, 0.5, 29.1], [-14.05, 3.04, 29.2], [-10.76, 0.68, 28.63], [-0.99, 1.06, 28.63], [-8.76, 2.77, 29.05], [-14.7, 1.95, 27.89], [-9.95, 2.05, 27.85], [-12.56, 4.44, 28.03], [-2.59, 4.55, 27.97], [-7.53, 4.41, 27.88], [-5.03, 1.91, 27.77], [-14.3, 3.63, 26.87], [-8.67, 1.15, 26.92], [-13.53, 1.1, 26.84], [-9.41, 3.76, 26.87], [-4.3, 3.81, 26.78], [-3.25, 1.22, 26.84]], "largest_force_eV_per_A": 0.023}, "notes_on_the_results": {"warnings": ["In the slab of Y₂MoO₆, the elements' potentials have shifted from the bulk's by amounts that differ by 0.28 eV, and their mean places its edges.", "Y₂MoO₆'s bare levels, and so the dipole, are those of its partly filled plane, and may be far from a real surface's. So may the line-up, where the crystals hardly bond.", "The joined cell has rearranged, moving an atom of O in Y₂MoO₆ by 2.1 Å, and another search could end elsewhere.", "Alone, the slab of Y₂MoO₆ has rearranged, moving an atom of O by 2.6 Å. Its bare levels are that slab's, and the work is measured against it."]}, "run_times": ["structure search with the learned potential PET-MAD and D3 (288 atoms): 864 s on 16 vCPUs (AMD EPYC).", "r²SCAN+rVV10 potentials and edges of a bulk crystal in our DFT code, 2 runs (12 to 36 atoms): 6 to 29 s each on 16 vCPUs (AMD EPYC, Intel Xeon).", "HSE06 band edges of a bulk crystal in our DFT code (12 atoms): 8 s on 16 vCPUs (AMD EPYC).", "HSE06 band edges of a bulk crystal in our DFT code (36 atoms): 14 s on 60 vCPUs (AMD EPYC).", "r²SCAN+rVV10 relaxation of a slab in our DFT code, 5 runs (144 to 288 atoms): 203 to 2,841 s each on 16 vCPUs (AMD EPYC).", "r²SCAN+rVV10 single point of a slab in our DFT code, 5 runs (144 to 288 atoms): 109 to 554 s each on 16 vCPUs (AMD EPYC)."]}